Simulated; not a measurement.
{"material": "F-43m InP(110) on Ia-3d Gd₃Ga₅O₁₂(110)", "family": "junctions of semiconductors and insulators", "design": {"substrate": "Gd3Ga5O12", "film": "InP", "fit": 1}, "method": "One abrupt interface between two stoichiometric slabs in vacuum, at 0 K, with the film strained to the substrate. Indices are on the axes of each space group's standard setting. Each crystal was relaxed beforehand in r²SCAN+rVV10 in VASP. The learned potential PET-MAD ranked its faces and endings, and with D3 chose the arrangement, and but for magnetic metals and some other magnets set the film's thinning and inner displacements and each slab's far face, which DFT holds as they are. r²SCAN+rVV10 in our DFT code (PAW, 480 eV, dipole correction) relaxed up to 6 Å on each side of the interface, and the same atoms of each slab alone, for up to three pairs of endings. The values are those of the pair with the highest work of separation less the cost of its two cuts, which is the potential's less what the bare slabs gain in DFT. Band edges are those of the unstrained bulk crystals in HSE06, plus any spin–orbit shift from r²SCAN in VASP, lined up by the atoms' potentials in each slab's middle, and followed to the interface along any field there.", "check_against_measurements": {"summary": "The valence offsets were compared with published measurements on 103 pairs, whatever face was measured, and the conduction offsets on 40, many of them derived from measured gaps. They were 0.91 and 0.93 eV off (root mean square). Half of the valence offsets were within 0.38 eV, but 19 missed by over 1 eV, and the worst by 3.9 eV. Sorted afterwards, those with a face that is said to be made neutral by a partly filled plane, or with a warning of a field, did no better than predicting no change, and those with a gap of over 6 eV were about 1.2 eV off. The work and the dipole are unchecked. About a fifth of the library was added after this comparison: most of its magnets, ordered alloys and semimetals, every crystal of over 24 atoms, and those with Pr, Nd or a noble gas.", "properties": {"valence offset": {"bar": "missed, with a mean error in a change of 0.92 eV, against a bar of 0.35 and 1.76 for predicting no change", "least_change_taken_as_resolved": "0.95 eV"}, "conduction offset": {"bar": "missed, with a mean error in a change of 0.70 eV, against a bar of 0.35 and 1.42 for predicting no change", "least_change_taken_as_resolved": "0.95 eV"}}}, "known_limit": "Where our DFT code holds a lanthanide's 4f shell in the core, it uses pslibrary's PAW files with an added f projector. That projector was set by agreement with VASP, so a repeat in VASP isn't wholly independent. Our DFT code often warns that a k-mesh, which is shifted off Γ, lacks the crystal's symmetry. For 107 bulk crystals with that warning, the HSE06 gaps were within 0.1 eV of VASP's. Its effect on the slabs is untested.", "warnings": ["The 4f electrons of Gd are held in the core, as for a trivalent atom, by pslibrary's PAW files with an added f projector that was set by agreement with VASP.", "Only those faces of Gd₃Ga₅O₁₂ that have small cells were tried, so it may have one of lower energy.", "Nothing tests how far the two crystals would react in time, or whether this interface could be grown. Other faces, endings or oxygen contents can give very different values."], "caution": "Some of these results are doubtful; see the notes after them.", "substrate": {"formula": "Gd3Ga5O12", "space_group": "Ia-3d", "lattice_lengths_A": [12.321, 12.321, 12.321], "face": "(110)", "cells_in_the_ending": 1, "outer_planes_before_relaxing": "O, GdGa at 0.4 Å, O₃ at 0.9 Å, Gd₂Ga₂O₄ at 1.6 Å (the cut goes through a plane of O₄, and leaves it partly filled, with O)", "on_the_relaxed_bare_face": "each element's outermost atom lies at a depth of 0.0 Å for O, 0.7 Å for Gd and 0.7 Å for Ga", "hse06_gap_eV": 5.2, "r2scan_rvv10_gap_without_spin_orbit_coupling_eV": 4.09, "spin_orbit_coupling_included": true, "bare_ionisation_energy_eV": 6.67, "bare_electron_affinity_eV": 1.47}, "film": {"formula": "InP", "space_group": "F-43m", "lattice_lengths_A": [5.886, 5.886, 5.886], "face": "(110)", "cells_in_the_ending": 1, "outer_planes_before_relaxing": "InP, InP at 2.1 Å", "on_the_relaxed_bare_face": "each element's outermost atom lies at a depth of 0.0 Å for P and 0.6 Å for In", "note": "The lattice lengths are the unstrained crystal's, and the bare levels the strained film's.", "hse06_gap_eV": 1.38, "r2scan_rvv10_gap_without_spin_orbit_coupling_eV": 1.06, "spin_orbit_coupling_included": true, "bare_ionisation_energy_eV": 5.73, "bare_electron_affinity_eV": 4.35}, "fit": "4 cells of InP(110) on 1 of Gd₃Ga₅O₁₂(110), with [1-1-1] along [1-1-1], in 107.3 Å² and 288 atoms; the film is strained by +4.7% and +4.7% in the plane and −2.8% along its normal", "values": {"valence_offset_eV": 2.22, "conduction_offset_eV": -1.59, "work_of_separation_J_per_m2": 1.15, "shortest_distance_across_A": 2.14, "interface_dipole_eV": 1.29, "alignment": "straddling (type I), with the lower conduction edge in InP and the higher valence edge in InP"}, "standard_errors": {}, "definitions": {"valence_offset_eV": "The film's valence edge less the substrate's.", "conduction_offset_eV": "The film's conduction edge less the substrate's.", "work_of_separation_J_per_m2": "The energy to part the interface into two relaxed slabs, with the film still strained.", "shortest_distance_across_A": "The shortest distance between an atom of the substrate and one of the film.", "interface_dipole_eV": "How far joining raises the film's levels against the substrate's, from where a common vacuum level puts them."}, "search": ["the learned potential PET-MAD, with D3's dispersion, relaxed 32 placings, and has a work of separation of 1.21 J/m² for this one", "Gd₃Ga₅O₁₂ ends, before relaxing and in one cell of its face, in O, GdGa at 0.4 Å, O₃ at 0.9 Å, Gd₂Ga₂O₄ at 1.6 Å (the cut goes through a plane of O₄, and leaves it partly filled, with O)", "InP ends, before relaxing and in one cell of its face, in InP, InP at 2.1 Å", "the potential has no spin, and was given Y in place of Gd"], "other_endings": [], "bonding": "shortest distance across 2.14 Å (In–O, the film's atom first); contacts within 1.17 times their covalent radii and 0.7 Å of both atoms' shortest: In–O 3.7 per nm² at 2.14–2.29 Å, P–Ga 1.9 per nm² at 2.27–2.38 Å, P–Gd 1.9 per nm² at 2.82–2.83 Å", "structure": {"cell_A": [[10.67, 0.0, 0.0], [-3.557, 10.06, 0.0], [0.0, 0.0, 57.6]], "symbols": "O Gd Ga O O O Gd Gd Ga Ga O O O O O O O O Ga Ga Ga Ga O O O O O O O O Gd Gd Ga Ga O O O O Gd Gd Ga Ga O O O O Gd Gd Ga Ga O O O O O O O O Ga Ga Ga Ga O O O O O O O O Gd Gd Ga Ga O O O O Gd Gd Ga Ga O O O O Gd Gd Ga Ga O O O O O O O O Ga Ga Ga Ga O O O O O O O O Gd Gd Ga Ga O O O O Gd Gd Ga Ga O O O O Gd Gd Ga Ga O O O O O O O O Ga Ga Ga Ga O O O O O O O O Gd Gd Ga Ga O O O O Gd Gd Ga Ga O O O O Gd Gd Ga Ga O O O O O O O O Ga Ga Ga Ga O O O O O O O O Gd Gd Ga Ga O O O Gd Ga O In P In P In P In P In P In P In P In P In P In P In P In P In P In P In P In P In P In P In P In P In P In P In P In P In P In P In P In P In P In P In P In P In P In P In P In P In P In P In P In P In P In P In P In P", "substrate_atoms": 200, "positions_from_the_learned_potential_A": [[2.56, 2.53, 6.94], [6.32, 5.04, 7.63], [4.1, 2.23, 7.64], [5.38, 1.04, 7.74], [2.32, 5.17, 8.01], [-0.43, 5.06, 7.94], [0.99, 3.29, 8.23], [0.98, 6.77, 8.47], [4.29, 8.15, 8.61], [8.16, 1.79, 8.55], [9.82, 1.32, 8.2], [2.63, 8.53, 8.29], [7.59, 6.22, 8.7], [4.85, 3.75, 8.57], [4.89, 6.44, 8.6], [7.63, 3.52, 8.56], [0.24, 8.87, 9.17], [1.49, 1.21, 9.29], [-0.01, 0.18, 9.57], [-1.66, 5.09, 9.38], [3.52, 5.0, 9.43], [1.76, 10.02, 9.3], [7.11, 1.03, 9.8], [5.54, 8.97, 9.6], [2.28, 3.66, 10.2], [-0.49, 6.43, 10.25], [-0.56, 3.7, 10.26], [2.34, 6.36, 10.33], [-2.67, 8.69, 10.46], [4.42, 1.46, 10.46], [6.35, 6.92, 10.5], [6.22, 3.09, 10.55], [2.61, 1.88, 10.55], [-0.85, 8.24, 10.47], [4.83, 4.97, 10.93], [7.64, 5.02, 10.98], [2.27, 9.33, 11.21], [10.12, 0.77, 11.3], [0.89, 5.03, 11.61], [7.97, 0.0, 11.7], [2.67, 7.58, 11.65], [9.74, 2.55, 11.63], [4.48, 7.76, 11.99], [7.96, 2.33, 12.04], [-0.49, 8.73, 12.24], [2.25, 1.33, 12.27], [4.44, 0.62, 12.66], [-2.65, 9.42, 12.71], [8.01, 5.63, 12.67], [4.44, 4.42, 12.66], [5.45, 2.86, 12.7], [7.01, 7.2, 12.7], [0.12, 3.26, 12.96], [1.66, 6.8, 12.96], [-0.87, 5.91, 13.05], [2.65, 4.15, 13.05], [5.8, 9.47, 13.55], [6.64, 0.59, 13.55], [7.11, 2.51, 13.78], [1.78, 2.51, 13.78], [5.34, 7.54, 13.78], [0.0, 7.54, 13.78], [4.87, 5.62, 14.02], [7.58, 4.44, 14.02], [0.87, 9.18, 14.51], [0.91, 0.88, 14.51], [3.43, 1.77, 14.6], [-1.66, 8.29, 14.6], [8.77, 2.18, 14.84], [3.68, 7.88, 14.84], [-0.89, 4.4, 14.87], [2.67, 5.66, 14.87], [2.67, 9.43, 14.87], [9.78, 0.63, 14.87], [0.47, 6.38, 15.33], [1.31, 3.68, 15.33], [6.21, 7.36, 15.56], [6.24, 2.7, 15.56], [2.67, 0.0, 15.96], [6.22, 5.03, 15.96], [-2.67, 7.54, 15.96], [4.45, 2.51, 15.96], [8.42, 5.79, 16.35], [4.03, 4.27, 16.35], [9.42, 0.05, 16.59], [3.03, 10.01, 16.59], [4.45, 8.17, 17.05], [8.0, 1.89, 17.05], [0.89, 3.14, 17.05], [0.89, 6.92, 17.05], [2.69, 6.48, 17.08], [-0.91, 3.58, 17.08], [4.08, 1.31, 17.32], [-2.3, 8.75, 17.32], [1.25, 1.37, 17.41], [0.52, 8.69, 17.41], [7.24, 3.95, 17.9], [5.21, 6.11, 17.9], [3.56, 5.03, 18.14], [5.34, 0.0, 18.14], [0.0, 0.0, 18.14], [-1.78, 5.03, 18.14], [-0.12, 6.11, 18.37], [1.9, 3.95, 18.37], [5.86, 8.69, 18.86], [6.59, 1.37, 18.86], [3.03, 8.75, 18.96], [9.42, 1.31, 18.96], [4.43, 3.58, 19.19], [8.02, 6.48, 19.19], [2.67, 1.89, 19.23], [-0.89, 8.17, 19.23], [6.22, 6.92, 19.23], [6.22, 3.14, 19.23], [-2.3, 10.01, 19.68], [4.08, 0.05, 19.68], [-1.31, 4.27, 19.92], [3.09, 5.79, 19.92], [8.0, 0.0, 20.31], [0.89, 5.03, 20.31], [-0.89, 2.51, 20.31], [2.67, 7.54, 20.31], [0.91, 2.7, 20.71], [0.87, 7.36, 20.71], [6.64, 3.68, 20.94], [5.8, 6.38, 20.94], [8.0, 5.66, 21.4], [4.45, 4.4, 21.4], [4.45, 0.63, 21.4], [-2.67, 9.43, 21.4], [-1.66, 7.88, 21.44], [3.43, 2.18, 21.44], [3.68, 8.29, 21.67], [8.77, 1.77, 21.67], [6.24, 0.88, 21.77], [6.21, 9.18, 21.77], [2.25, 4.44, 22.26], [-0.47, 5.62, 22.26], [0.0, 7.54, 22.49], [5.34, 7.54, 22.49], [1.78, 2.51, 22.49], [7.11, 2.51, 22.49], [1.31, 0.59, 22.73], [0.47, 9.47, 22.73], [7.98, 4.15, 23.22], [4.46, 5.91, 23.22], [6.99, 6.8, 23.31], [5.46, 3.26, 23.31], [1.66, 7.22, 23.58], [0.12, 2.83, 23.56], [2.67, 9.4, 23.56], [9.8, 0.61, 23.59], [-0.87, 4.39, 23.58], [2.65, 5.68, 23.6], [7.62, 1.32, 23.98], [4.84, 8.7, 24.06], [2.62, 2.3, 24.26], [-0.86, 7.78, 24.25], [6.21, 5.04, 24.62], [-0.91, 10.04, 24.65], [4.39, 2.56, 24.62], [-2.63, 7.54, 24.64], [4.84, 0.78, 24.91], [-3.08, 9.29, 25.06], [2.32, 5.12, 25.32], [-0.45, 5.02, 25.24], [0.95, 3.17, 25.83], [0.97, 6.88, 25.96], [4.44, 8.15, 25.8], [8.03, 1.92, 25.66], [9.78, 1.33, 25.8], [2.65, 8.65, 25.81], [7.67, 6.28, 25.93], [4.79, 3.78, 25.92], [4.93, 6.42, 26.1], [7.54, 3.63, 26.01], [0.14, 9.02, 26.61], [1.67, 1.05, 26.72], [-3.49, 10.03, 26.88], [-1.72, 5.07, 26.79], [3.53, 5.03, 26.92], [5.23, 0.11, 26.62], [6.94, 1.02, 26.89], [5.42, 8.94, 27.19], [2.45, 3.51, 27.44], [-0.65, 6.53, 27.42], [-0.61, 3.65, 27.35], [2.54, 6.41, 27.8], [-2.76, 8.58, 27.87], [4.6, 1.43, 27.81], [6.46, 6.81, 27.79], [6.07, 3.23, 27.72], [2.81, 1.83, 28.03], [-0.95, 8.25, 27.98], [4.8, 4.98, 28.42], [7.65, 4.97, 28.3], [10.04, 1.02, 28.76], [7.95, 0.24, 28.62], [9.48, 2.89, 28.82], [7.66, 2.38, 29.12], [0.3, 1.79, 50.04], [2.77, 9.06, 50.66], [7.19, 0.21, 48.56], [9.81, 0.15, 48.5], [0.07, 1.47, 46.44], [2.71, 8.97, 46.49], [7.17, 0.2, 44.45], [9.81, 0.15, 44.45], [0.06, 1.45, 42.42], [2.69, 8.95, 42.42], [7.17, 0.2, 40.4], [9.81, 0.15, 40.4], [0.06, 1.45, 38.38], [2.69, 8.95, 38.38], [7.17, 0.2, 36.35], [9.81, 0.15, 36.35], [0.06, 1.52, 34.37], [2.68, 8.93, 34.36], [7.01, 0.15, 32.27], [9.68, 0.01, 32.54], [0.24, 1.19, 30.75], [2.68, 8.83, 30.26], [0.3, 9.34, 50.04], [6.33, 6.54, 50.66], [7.19, 7.76, 48.56], [-0.86, 7.69, 48.5], [0.07, 9.01, 46.44], [6.27, 6.46, 46.49], [7.17, 7.74, 44.45], [-0.86, 7.69, 44.45], [0.06, 9.0, 42.42], [6.25, 6.44, 42.42], [7.17, 7.74, 40.4], [-0.86, 7.69, 40.4], [0.06, 9.0, 38.38], [6.25, 6.44, 38.38], [7.17, 7.74, 36.35], [-0.86, 7.69, 36.35], [0.06, 9.03, 34.33], [6.25, 6.36, 34.43], [7.19, 7.71, 32.46], [-0.85, 7.7, 32.34], [0.11, 8.92, 30.26], [6.06, 6.57, 30.6], [7.42, 4.31, 50.04], [2.77, 1.51, 50.66], [3.63, 2.73, 48.56], [6.25, 2.66, 48.5], [7.18, 3.98, 46.44], [2.71, 1.43, 46.49], [3.62, 2.71, 44.45], [6.25, 2.66, 44.45], [7.17, 3.97, 42.42], [2.69, 1.41, 42.42], [3.62, 2.71, 40.4], [6.25, 2.66, 40.4], [7.17, 3.97, 38.38], [2.69, 1.41, 38.38], [3.62, 2.71, 36.35], [6.25, 2.66, 36.35], [7.16, 3.91, 34.28], [2.69, 1.44, 34.29], [3.64, 2.78, 32.22], [6.23, 2.68, 32.2], [7.39, 4.4, 30.46], [2.68, 1.29, 30.33], [3.86, 6.82, 50.04], [-0.78, 4.03, 50.66], [0.08, 5.24, 48.56], [2.7, 5.18, 48.5], [3.63, 6.5, 46.44], [-0.84, 3.94, 46.49], [0.06, 5.23, 44.45], [2.69, 5.18, 44.45], [3.62, 6.48, 42.42], [-0.86, 3.92, 42.42], [0.06, 5.23, 40.4], [2.69, 5.18, 40.4], [3.62, 6.48, 38.38], [-0.86, 3.92, 38.38], [0.06, 5.23, 36.35], [2.69, 5.18, 36.35], [3.64, 6.45, 34.22], [-0.85, 3.97, 34.35], [0.24, 5.35, 32.38], [2.77, 5.23, 32.08], [3.46, 6.28, 29.7], [-0.87, 3.61, 30.96]], "relaxed_positions_A": [[2.56, 2.53, 6.94], [6.32, 5.04, 7.63], [4.1, 2.23, 7.64], [5.38, 1.04, 7.74], [2.32, 5.17, 8.01], [-0.43, 5.06, 7.94], [0.99, 3.29, 8.23], [0.98, 6.77, 8.47], [4.29, 8.15, 8.61], [8.16, 1.79, 8.55], [9.82, 1.32, 8.2], [2.63, 8.53, 8.29], [7.59, 6.22, 8.7], [4.85, 3.75, 8.57], [4.89, 6.44, 8.6], [7.63, 3.52, 8.56], [0.24, 8.87, 9.17], [1.49, 1.21, 9.29], [-0.01, 0.18, 9.57], [-1.66, 5.09, 9.38], [3.52, 5.0, 9.43], [1.76, 10.02, 9.3], [7.11, 1.03, 9.8], [5.54, 8.97, 9.6], [2.28, 3.66, 10.2], [-0.49, 6.43, 10.25], [-0.56, 3.7, 10.26], [2.34, 6.36, 10.33], [-2.67, 8.69, 10.46], [4.42, 1.46, 10.46], [6.35, 6.92, 10.5], [6.22, 3.09, 10.55], [2.61, 1.88, 10.55], [-0.85, 8.24, 10.47], [4.83, 4.97, 10.93], [7.64, 5.02, 10.98], [2.27, 9.33, 11.21], [10.12, 0.77, 11.3], [0.89, 5.03, 11.61], [7.97, 0.0, 11.7], [2.67, 7.58, 11.65], [9.74, 2.55, 11.63], [4.48, 7.76, 11.99], [7.96, 2.33, 12.04], [-0.49, 8.73, 12.24], [2.25, 1.33, 12.27], [4.44, 0.62, 12.66], [-2.65, 9.42, 12.71], [8.01, 5.63, 12.67], [4.44, 4.42, 12.66], [5.45, 2.86, 12.7], [7.01, 7.2, 12.7], [0.12, 3.26, 12.96], [1.66, 6.8, 12.96], [-0.87, 5.91, 13.05], [2.65, 4.15, 13.05], [5.8, 9.47, 13.55], [6.64, 0.59, 13.55], [7.11, 2.51, 13.78], [1.78, 2.51, 13.78], [5.34, 7.54, 13.78], [0.0, 7.54, 13.78], [4.87, 5.62, 14.02], [7.58, 4.44, 14.02], [0.87, 9.18, 14.51], [0.91, 0.88, 14.51], [3.43, 1.77, 14.6], [-1.66, 8.29, 14.6], [8.77, 2.18, 14.84], [3.68, 7.88, 14.84], [-0.89, 4.4, 14.87], [2.67, 5.66, 14.87], [2.67, 9.43, 14.87], [9.78, 0.63, 14.87], [0.47, 6.38, 15.33], [1.31, 3.68, 15.33], [6.21, 7.36, 15.56], [6.24, 2.7, 15.56], [2.67, 0.0, 15.96], [6.22, 5.03, 15.96], [-2.67, 7.54, 15.96], [4.45, 2.51, 15.96], [8.42, 5.79, 16.35], [4.03, 4.27, 16.35], [9.42, 0.05, 16.59], [3.03, 10.01, 16.59], [4.45, 8.17, 17.05], [8.0, 1.89, 17.05], [0.89, 3.14, 17.05], [0.89, 6.92, 17.05], [2.69, 6.48, 17.08], [-0.91, 3.58, 17.08], [4.08, 1.31, 17.32], [-2.3, 8.75, 17.32], [1.25, 1.37, 17.41], [0.52, 8.69, 17.41], [7.24, 3.95, 17.9], [5.21, 6.11, 17.9], [3.56, 5.03, 18.14], [5.34, 0.0, 18.14], [0.0, 0.0, 18.14], [-1.78, 5.03, 18.14], [-0.12, 6.11, 18.37], [1.9, 3.95, 18.37], [5.86, 8.69, 18.86], [6.59, 1.37, 18.86], [3.03, 8.75, 18.96], [9.42, 1.31, 18.96], [4.43, 3.58, 19.19], [8.02, 6.48, 19.19], [2.67, 1.89, 19.23], [-0.89, 8.17, 19.23], [6.22, 6.92, 19.23], [6.22, 3.14, 19.23], [-2.3, 10.01, 19.68], [4.08, 0.05, 19.68], [-1.31, 4.27, 19.92], [3.09, 5.79, 19.92], [8.0, 0.0, 20.31], [0.89, 5.03, 20.31], [-0.89, 2.51, 20.31], [2.67, 7.54, 20.31], [0.91, 2.7, 20.71], [0.87, 7.36, 20.71], [6.64, 3.68, 20.94], [5.8, 6.38, 20.94], [8.0, 5.66, 21.4], [4.45, 4.4, 21.4], [4.45, 0.63, 21.4], [-2.67, 9.43, 21.4], [-1.66, 7.88, 21.44], [3.43, 2.18, 21.44], [3.68, 8.29, 21.67], [8.77, 1.77, 21.67], [6.24, 0.88, 21.77], [6.21, 9.18, 21.77], [2.25, 4.44, 22.26], [-0.47, 5.62, 22.26], [0.0, 7.54, 22.49], [5.34, 7.54, 22.49], [1.78, 2.51, 22.49], [7.11, 2.51, 22.49], [1.31, 0.59, 22.73], [0.47, 9.47, 22.73], [7.98, 4.15, 23.22], [4.46, 5.91, 23.22], [6.99, 6.8, 23.31], [5.46, 3.26, 23.31], [1.66, 7.21, 23.61], [0.11, 2.84, 23.57], [2.67, 9.39, 23.56], [9.79, 0.62, 23.6], [-0.87, 4.41, 23.6], [2.65, 5.67, 23.6], [7.6, 1.34, 24.0], [4.86, 8.69, 24.08], [2.62, 2.31, 24.26], [-0.87, 7.77, 24.26], [6.22, 5.04, 24.64], [-0.92, 10.06, 24.62], [4.39, 2.56, 24.62], [-2.64, 7.54, 24.63], [4.83, 0.79, 24.94], [-3.07, 9.27, 25.14], [2.35, 5.08, 25.33], [-0.46, 5.04, 25.27], [0.95, 3.16, 25.84], [1.04, 6.84, 26.02], [4.46, 8.16, 25.82], [8.03, 1.94, 25.68], [9.78, 1.36, 25.83], [2.66, 8.66, 25.88], [7.69, 6.35, 26.0], [4.79, 3.75, 25.94], [4.9, 6.41, 26.13], [7.56, 3.65, 26.04], [0.14, 9.02, 26.66], [1.68, 1.01, 26.76], [-3.54, 10.09, 26.95], [-1.74, 5.05, 26.82], [3.54, 5.0, 26.94], [5.26, 0.12, 26.64], [6.96, 1.03, 26.91], [5.43, 8.96, 27.21], [2.48, 3.49, 27.49], [-0.64, 6.52, 27.54], [-0.61, 3.66, 27.39], [2.52, 6.36, 27.84], [-2.8, 8.67, 28.06], [4.61, 1.37, 27.87], [6.4, 6.78, 27.87], [6.07, 3.21, 27.78], [2.82, 1.8, 28.05], [-1.17, 8.21, 27.61], [4.8, 4.98, 28.45], [7.65, 4.96, 28.34], [10.05, 1.02, 28.77], [7.92, 0.23, 28.7], [9.48, 2.91, 28.86], [7.67, 2.37, 29.18], [0.27, 1.77, 50.13], [2.74, 9.03, 50.76], [7.16, 0.19, 48.65], [9.78, 0.12, 48.59], [0.04, 1.44, 46.53], [2.68, 8.95, 46.58], [7.14, 0.17, 44.54], [9.77, 0.13, 44.54], [0.03, 1.43, 42.52], [2.66, 8.93, 42.52], [7.14, 0.17, 40.49], [9.77, 0.13, 40.49], [0.03, 1.43, 38.47], [2.66, 8.93, 38.47], [7.14, 0.17, 36.45], [9.77, 0.13, 36.45], [0.0, 1.5, 34.47], [2.64, 8.9, 34.44], [7.0, 0.15, 32.38], [9.63, -0.0, 32.61], [0.17, 1.18, 30.81], [2.65, 8.76, 30.34], [0.27, 9.32, 50.13], [6.3, 6.52, 50.76], [7.16, 7.73, 48.65], [-0.89, 7.67, 48.59], [0.04, 8.99, 46.53], [6.24, 6.44, 46.58], [7.14, 7.72, 44.54], [-0.9, 7.67, 44.54], [0.03, 8.98, 42.52], [6.22, 6.41, 42.52], [7.14, 7.72, 40.49], [-0.9, 7.67, 40.49], [0.03, 8.98, 38.47], [6.22, 6.41, 38.47], [7.14, 7.72, 36.45], [-0.9, 7.67, 36.45], [0.02, 9.0, 34.45], [6.22, 6.33, 34.53], [7.07, 7.69, 32.55], [-0.94, 7.63, 32.43], [0.23, 9.13, 30.78], [5.99, 6.55, 30.66], [7.39, 4.29, 50.13], [2.74, 1.49, 50.76], [3.6, 2.7, 48.65], [6.22, 2.64, 48.59], [7.15, 3.96, 46.53], [2.68, 1.41, 46.58], [3.59, 2.69, 44.54], [6.22, 2.64, 44.54], [7.14, 3.95, 42.52], [2.66, 1.38, 42.52], [3.59, 2.69, 40.49], [6.22, 2.64, 40.49], [7.14, 3.95, 38.47], [2.66, 1.38, 38.47], [3.59, 2.69, 36.45], [6.22, 2.64, 36.45], [7.12, 3.88, 34.37], [2.64, 1.41, 34.37], [3.62, 2.75, 32.37], [6.2, 2.66, 32.26], [7.39, 4.4, 30.54], [2.63, 1.29, 30.36], [3.83, 6.8, 50.13], [-0.82, 4.0, 50.76], [0.05, 5.22, 48.65], [2.67, 5.15, 48.59], [3.6, 6.47, 46.53], [-0.88, 3.92, 46.58], [0.03, 5.2, 44.54], [2.66, 5.16, 44.54], [3.59, 6.46, 42.52], [-0.9, 3.9, 42.52], [0.03, 5.2, 40.49], [2.66, 5.16, 40.49], [3.59, 6.46, 38.47], [-0.9, 3.9, 38.47], [0.03, 5.2, 36.45], [2.66, 5.16, 36.45], [3.61, 6.43, 34.33], [-0.9, 3.95, 34.44], [0.23, 5.29, 32.49], [2.75, 5.19, 32.17], [3.44, 6.18, 29.77], [-0.87, 3.62, 30.99]], "largest_force_eV_per_A": 0.017}, "notes_on_the_results": {"warnings": ["Gd₃Ga₅O₁₂'s bare levels, and so the dipole, are those of its partly filled plane, and may be far from a real surface's. So may the line-up, where the crystals hardly bond."]}, "run_times": ["structure search with the learned potential PET-MAD and D3 (288 atoms): 750 s on 16 vCPUs (Intel Xeon).", "r²SCAN+rVV10 potentials and edges of a bulk crystal in our DFT code (80 atoms): 51 s on 16 vCPUs (Intel Xeon).", "HSE06 band edges of a bulk crystal in our DFT code (80 atoms): 494 s on 60 vCPUs (AMD EPYC).", "r²SCAN+rVV10 potentials and edges of a bulk crystal in our DFT code (2 atoms): 13 s on 16 vCPUs (Intel Xeon).", "HSE06 band edges of a bulk crystal in our DFT code (2 atoms): 19 s on 16 vCPUs (Intel Xeon).", "r²SCAN+rVV10 relaxation of a slab in our DFT code, 3 runs (288 atoms): 3,867 to 4,615 s each on 60 vCPUs (Intel Xeon).", "r²SCAN+rVV10 single point of a slab in our DFT code (288 atoms): 730 s on 60 vCPUs (Intel Xeon).", "r²SCAN+rVV10 relaxation of a slab in our DFT code (200 atoms): 2,802 s on 16 vCPUs (AMD EPYC).", "r²SCAN+rVV10 single point of a slab in our DFT code (200 atoms): 899 s on 16 vCPUs (AMD EPYC).", "r²SCAN+rVV10 relaxation of a slab in our DFT code (88 atoms): 55 s on 16 vCPUs (AMD EPYC).", "r²SCAN+rVV10 single point of a slab in our DFT code (88 atoms): 38 s on 16 vCPUs (AMD EPYC)."]}